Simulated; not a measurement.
{"series": "Adsorption of SiCl4 on bixbyite Y₂O₃(111), beyond DFT", "what_changes": "how the surface is ended", "about": "These values are gathered from the members' own records, and the series may have further members that aren't given here. A pair of members is compared in the methods that have both. The methods disagree on it if two put it in opposite orders, each by more than any stated margin, and it's otherwise too close to tell if one is within that margin. Signs are counted likewise. A percentage is null where the mean size is within the margin. Agreement between methods doesn't show that they're right.", "quantities": [{"quantity": "adsorption energy, in eV", "methods_and_checks": ["Plane-wave PAW DFT, with one adsorbate in a periodic slab's cell. A learned potential proposed the poses, r²SCAN+rVV10 relaxed the best, and the other functionals took its lowest structure, which they relaxed again on metals and left as it was elsewhere, so another form may be lower in them. Each value is for the lowest structure found in which the adsorbate stays whole, counted from the clean slab and the free adsorbate, and is negative for binding. A member that reacted in every start, or in effect in its lowest structure, is missing. Reactions weren't searched for and no barrier was calculated, so a member with no remark on a lower product may be only metastable too. Members can also differ in their cell, as each one's coverage shows, and unlike surfaces in their slab's thickness and in how fully they're ended. The methods beyond DFT are single points on r²SCAN+rVV10's structures. The RPA takes the whole slab and PBEsol's orbitals, and rSE adds renormalised single excitations. A CCSD(T)-corrected value is RPA+rSE's on the slab, or failing that r²SCAN+rVV10's, plus CCSD(T)'s difference from it on a capped cluster."], "members": [{"member": "bare bixbyite Y₂O₃(111)", "note": "0.5 per nm²; Cl bonded to the surface's Y at 3.07 Å; the search also met a lower product of a reaction, at -4.10 eV in r²SCAN+rVV10; in r²SCAN+rVV10 its class is unchecked against measurements; in RPA+rSE its class is unchecked against measurements", "RPA+rSE": -0.81, "RPA": -0.59, "r²SCAN+rVV10": -0.77, "rev-vdW-DF2": -0.64, "RPBE-D3": -0.56, "HSE06-D3": -0.96, "ωB97M-V": -0.81}, {"member": "fluorinated bixbyite Y₂O₃(111), with 3.1 bridging F per nm²", "note": "0.5 per nm²; Si bonded to the surface's O at 1.64 Å; the search also met a lower product of a reaction, at -3.27 eV in r²SCAN+rVV10; in r²SCAN+rVV10 its class is unchecked against measurements; in RPA+rSE its class is unchecked against measurements", "RPA+rSE": -1.63, "RPA": -1.41, "r²SCAN+rVV10": -1.72, "rev-vdW-DF2": -1.36, "RPBE-D3": -0.99, "HSE06-D3": -1.93, "ωB97M-V": -1.79}, {"member": "hydroxylated bixbyite Y₂O₃(111), with 3.1 bridging OH per nm²", "note": "0.5 per nm²; Si bonded to the surface's O at 1.63 Å, hydrogen-bonded; the search also met a lower product of a reaction, at -4.20 eV in r²SCAN+rVV10; in r²SCAN+rVV10 its class is unchecked against measurements; in RPA+rSE its class is unchecked against measurements", "RPA+rSE": -1.94, "RPA": -1.76, "r²SCAN+rVV10": -2.07, "rev-vdW-DF2": -1.8, "RPBE-D3": -1.63, "HSE06-D3": -2.38, "ωB97M-V": -2.11}], "agreement": {"margin": 0.05, "all methods": {"on_each_member's_sign": {"agree": 3, "disagree": 0}, "on_each_pair's_order": {"agree": 3, "disagree": 0}}, "RPA against RPA+rSE": {"on_each_member's_sign": {"agree": 3, "disagree": 0}, "on_each_pair's_order": {"agree": 3, "disagree": 0}, "mean_difference": 0.207, "mean_absolute_difference_as_percent_of_the_mean_size": 14.2, "mean_absolute_difference_in_changes_between_members_as_percent_of_their_mean_size": 3.5}, "r²SCAN+rVV10 against RPA+rSE": {"on_each_member's_sign": {"agree": 3, "disagree": 0}, "on_each_pair's_order": {"agree": 3, "disagree": 0}, "mean_difference": -0.06, "mean_absolute_difference_as_percent_of_the_mean_size": 5.9, "mean_absolute_difference_in_changes_between_members_as_percent_of_their_mean_size": 15.0}, "rev-vdW-DF2 against RPA+rSE": {"on_each_member's_sign": {"agree": 3, "disagree": 0}, "on_each_pair's_order": {"agree": 3, "disagree": 0}, "mean_difference": 0.193, "mean_absolute_difference_as_percent_of_the_mean_size": 13.2, "mean_absolute_difference_in_changes_between_members_as_percent_of_their_mean_size": 11.5}, "RPBE-D3 against RPA+rSE": {"on_each_member's_sign": {"agree": 3, "disagree": 0}, "on_each_pair's_order": {"agree": 3, "disagree": 0}, "mean_difference": 0.4, "mean_absolute_difference_as_percent_of_the_mean_size": 27.4, "mean_absolute_difference_in_changes_between_members_as_percent_of_their_mean_size": 34.5}, "HSE06-D3 against RPA+rSE": {"on_each_member's_sign": {"agree": 3, "disagree": 0}, "on_each_pair's_order": {"agree": 3, "disagree": 0}, "mean_difference": -0.297, "mean_absolute_difference_as_percent_of_the_mean_size": 20.3, "mean_absolute_difference_in_changes_between_members_as_percent_of_their_mean_size": 25.7}, "ωB97M-V against RPA+rSE": {"on_each_member's_sign": {"agree": 3, "disagree": 0}, "on_each_pair's_order": {"agree": 3, "disagree": 0}, "mean_difference": -0.11, "mean_absolute_difference_as_percent_of_the_mean_size": 7.5, "mean_absolute_difference_in_changes_between_members_as_percent_of_their_mean_size": 15.0}}}]}